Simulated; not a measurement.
{"series": "Thermal ALD on Ru(10-15) with B2H6", "what_changes": "the metal's precursor", "about": "These values are gathered from the members' own records, and the series may have further members that aren't given here. A pair of members is compared in the methods that have both. The methods disagree on it if two put it in opposite orders, each by more than any stated margin, and it's otherwise too close to tell if one is within that margin. Signs are counted likewise. A percentage is null where the mean size is within the margin. Agreement between methods doesn't show that they're right.", "quantities": [{"quantity": "the lowest temperature at which one dose of the precursor by itself leaves a C atom a nm² in broken ligands, in K", "methods_and_checks": ["Our own mean-field simulations of thermal ALD on one face of the film, every 25 °C from 50 to 650 °C, with rate constants from plane-wave DFT: rev-vdW-DF2's structures and vibrations, and each functional's single points. Doses are 10 Pa of the precursor for 2 s and 100 Pa of each co-reactant for 10 s. optB88-vdW is close kin to rev-vdW-DF2, and RPBE has no dispersion, which can give a molecule a false barrier to landing. The model has only the film's own surface and buries free carbon only where a quantity says so, so it can miss the decomposition that ends a real window. It assumes that by-products never return, so that an uphill cycle can run, that a dose of Si or B limits itself, and that just one layer of a compound film can react in a cycle, and mixes freely. It also assumes that H and a co-reactant's own species don't crowd the precursor's, though in DFT's layers they do. Many windows rest on that, so a note gives rev-vdW-DF2's value with shared crowding where it differs. Each cycle has its own list of steps, whose choice can change a carbon-bearing precursor's growth hundreds of times, and decide whether there is any. A full layer can jam, since a step's products need their whole size in it, which can give a false lack of growth. Growth can be very sensitive to those sizes: making one residue 7% smaller cut one cycle's a hundredfold, and giving fragments that differ only in H their own sizes, in place of one, moved some onsets by over 200 K, in several functionals alike. Growth counts as the film's where it's near its composition, the precursor doesn't go on depositing with its residues, and no one foreign solid stays favoured, with over one atom a nm² of its foreign elements on the face, through all the doses (in unlimited growth, the precursor's) of the last cycle, or of most of the last ones where they swing. One usually is after some dose, so a real film may be impure. Growth doesn't count as self-limited where a longer dose of the precursor, or of a co-reactant with Al or Zn, was found to raise the deposit steeply, to several layers. All four functionals put every checked deposition from a halide, a carbonyl or RuO4 too far uphill, by about half of its enthalpy's mean size, so a lack of growth, or etching, may be false even where they agree. This model missed our pass mark against published processes (70% of each outcome right, and temperatures within 50 K, better than guessing their median and 75% in order). So did an earlier version, whose cases guided its changes. It ran at its own doses, on flat faces, and is fitted to no case, but wasn't built blind to any. Growth counted, self-limited or not, at any temperature that the paper tried, unless one foreign solid stayed favoured. The figures are rev-vdW-DF2's. Its new cases are too few for a pass. Of 6 processes that grew the metal, it grew it in 3, but all of those are just old cases with one more dose. In 6 that grew an oxide or a nitride, it grew no metal, but nothing else either. For 7 precursors, its temperatures of decomposition were a mean 219 K from the published ones (42% of the absolute temperature; +162 K with its sign), or 120 K (23%; +40 K) if their carbon can become graphite, against 85 K for guessing their median. Many of the published ones are only upper bounds, and one is disputed. On the old cases, which are no test of the changes, it grew the metal in 19 of the 24 that did (RPBE in 4, and rev-vdW-DF2 in 2 if every adsorbate crowds every other), and wrongly in 3 of the 11 that didn't. It was off by 78 K (16%; +58 K) in 18 lowest reported temperatures of growth, against 47 K for guessing, and by 267 K (50%; +255 K) in 8 of decomposition, or 126 K (24%; +37 K) with graphite, against 86 K. Temperatures outside 50 to 650 °C count as those ends, and without graphite 9 of the 15 precursors didn't decompose below 650 °C. Most of the processes that grew the metal burn the ligands of Ru, Rh or Ir, and none confirms the model's growth from a chloride, or of a silicide or an aluminide. The model also missed our pass mark on published processes for Co, Cu, Ni, Pt, W and four nitrides, with no silicide or aluminide among them. They were listed beforehand, but the model was then changed after runs on closely related cycles, and a few weren't calculated. In rev-vdW-DF2 it grew the metal in 13 of 15 that did (7 if every adsorbate crowds every other, and 4 in RPBE), though two of those were only a Cu precursor's own decomposition. The count stayed at 13 until more of nitrogen's steps were added, which made it 14, but that came after these results had been seen, so the gain is no test. It grew the metal in just 2 of 12 more that had been set aside as poorer tests. It grew a conducting nitride in 2 of 10 that did, and only from 450 °C. Of 28 that gave an oxide, another nitride or nothing, it wrongly grew the conductor in 11 (4 with that crowding), and nothing in 14. With O₂ or O₃ as the only co-reactant, all 12 processes of Co, Cu, Ni and W really gave oxides, but it gave the metal in 7. It was off by a mean 122 K (23% of the absolute temperature; +89 K with its sign) in 11 lowest reported temperatures of growth, most of all on the nitrides, against 79 K for guessing their median. In 11 temperatures of decomposition, many only bounds and none on Cu or Ni, it was off by 264 K (51%; +264 K), or 135 K (26%; +84 K) with graphite, against 66 K. Those figures count as 650 °C the 2 that didn't grow below that, and the 7 that didn't decompose (1 with graphite)."], "members": [{"member": "Ru(Me-amd)2(CO)2", "note": "Perhaps lower in rev-vdW-DF2, r²SCAN+rVV10, optB88-vdW and RPBE. In the model all sites are alike, and each fragment and top has the best place that was found, so on this face every site can act as the step's edge, and the terraces have no paths of their own. As the precursor lands, a ligand already lets go of much of its hold on the metal, so its binding includes that, and its first barriers aren't those of the whole molecule. Whether a search finds such a form is partly chance, and can make similar precursors' binding differ by over 2 eV. The precursor's carbon has no sink in the model's main runs, so any that stays shuts the face, and limits the growth by assumption. A lack of deposition by the precursor alone, or a window's upper end, is therefore no sign that it's stable. In the other limit, if its carbon can also become graphite with no barrier, which may be too easy, the precursor alone first goes on depositing at 125 °C in rev-vdW-DF2. Only bare C atoms and chains become graphite, so any other fragments can jam the face, and delay that by over 100 K.", "rev-vdW-DF2": 323.0, "r²SCAN+rVV10": 323.0, "optB88-vdW": 323.0, "RPBE": 323.0}, {"member": "Ru(acac)2(CO)2", "note": "Perhaps lower in rev-vdW-DF2, r²SCAN+rVV10, optB88-vdW and RPBE. In the model all sites are alike, and each fragment and top has the best place that was found, so on this face every site can act as the step's edge, and the terraces have no paths of their own. The precursor's carbon has no sink in the model's main runs, so any that stays shuts the face, and limits the growth by assumption. A lack of deposition by the precursor alone, or a window's upper end, is therefore no sign that it's stable. In the other limit, if its carbon can also become graphite with no barrier, which may be too easy, the precursor alone first goes on depositing at 250 °C in rev-vdW-DF2. Only bare C atoms and chains become graphite, so any other fragments can jam the face, and delay that by over 100 K.", "rev-vdW-DF2": 323.0, "r²SCAN+rVV10": 323.0, "optB88-vdW": 323.0, "RPBE": 323.0}, {"member": "Ru(acac)3", "note": "Perhaps lower in rev-vdW-DF2, r²SCAN+rVV10, optB88-vdW and RPBE. In the model all sites are alike, and each fragment and top has the best place that was found, so on this face every site can act as the step's edge, and the terraces have no paths of their own. As the precursor lands, a ligand already lets go of much of its hold on the metal, so its binding includes that, and its first barriers aren't those of the whole molecule. Whether a search finds such a form is partly chance, and can make similar precursors' binding differ by over 2 eV. The precursor's carbon has no sink in the model's main runs, so any that stays shuts the face, and limits the growth by assumption. A lack of deposition by the precursor alone, or a window's upper end, is therefore no sign that it's stable. In the other limit, if its carbon can also become graphite with no barrier, which may be too easy, the precursor alone first goes on depositing at 250 °C in rev-vdW-DF2. Only bare C atoms and chains become graphite, so any other fragments can jam the face, and delay that by over 100 K.", "rev-vdW-DF2": 323.0, "r²SCAN+rVV10": 323.0, "optB88-vdW": 323.0, "RPBE": 323.0}], "agreement": {"margin": 25.0, "all methods but RPBE": {"on_each_member's_sign": {"agree": 3, "disagree": 0}, "on_each_pair's_order": {"agree": 0, "disagree": 0, "too_close_to_tell": 3}}, "all methods": {"on_each_member's_sign": {"agree": 3, "disagree": 0}, "on_each_pair's_order": {"agree": 0, "disagree": 0, "too_close_to_tell": 3}}, "r²SCAN+rVV10 against rev-vdW-DF2": {"on_each_member's_sign": {"agree": 3, "disagree": 0}, "on_each_pair's_order": {"agree": 0, "disagree": 0, "too_close_to_tell": 3}, "mean_difference": 0.0, "mean_absolute_difference_as_percent_of_the_mean_size": 0.0, "mean_absolute_difference_in_changes_between_members_as_percent_of_their_mean_size": null}, "optB88-vdW against rev-vdW-DF2": {"on_each_member's_sign": {"agree": 3, "disagree": 0}, "on_each_pair's_order": {"agree": 0, "disagree": 0, "too_close_to_tell": 3}, "mean_difference": 0.0, "mean_absolute_difference_as_percent_of_the_mean_size": 0.0, "mean_absolute_difference_in_changes_between_members_as_percent_of_their_mean_size": null}, "RPBE against rev-vdW-DF2": {"on_each_member's_sign": {"agree": 3, "disagree": 0}, "on_each_pair's_order": {"agree": 0, "disagree": 0, "too_close_to_tell": 3}, "mean_difference": 0.0, "mean_absolute_difference_as_percent_of_the_mean_size": 0.0, "mean_absolute_difference_in_changes_between_members_as_percent_of_their_mean_size": null}}}, {"quantity": "the lowest temperature at which the precursor by itself goes on depositing if its carbon can also become graphite with no barrier, in K", "methods_and_checks": ["Our own mean-field simulations of thermal ALD on one face of the film, every 25 °C from 50 to 650 °C, with rate constants from plane-wave DFT: rev-vdW-DF2's structures and vibrations, and each functional's single points. Doses are 10 Pa of the precursor for 2 s and 100 Pa of each co-reactant for 10 s. optB88-vdW is close kin to rev-vdW-DF2, and RPBE has no dispersion, which can give a molecule a false barrier to landing. The model has only the film's own surface and buries free carbon only where a quantity says so, so it can miss the decomposition that ends a real window. It assumes that by-products never return, so that an uphill cycle can run, that a dose of Si or B limits itself, and that just one layer of a compound film can react in a cycle, and mixes freely. It also assumes that H and a co-reactant's own species don't crowd the precursor's, though in DFT's layers they do. Many windows rest on that, so a note gives rev-vdW-DF2's value with shared crowding where it differs. Each cycle has its own list of steps, whose choice can change a carbon-bearing precursor's growth hundreds of times, and decide whether there is any. A full layer can jam, since a step's products need their whole size in it, which can give a false lack of growth. Growth can be very sensitive to those sizes: making one residue 7% smaller cut one cycle's a hundredfold, and giving fragments that differ only in H their own sizes, in place of one, moved some onsets by over 200 K, in several functionals alike. Growth counts as the film's where it's near its composition, the precursor doesn't go on depositing with its residues, and no one foreign solid stays favoured, with over one atom a nm² of its foreign elements on the face, through all the doses (in unlimited growth, the precursor's) of the last cycle, or of most of the last ones where they swing. One usually is after some dose, so a real film may be impure. Growth doesn't count as self-limited where a longer dose of the precursor, or of a co-reactant with Al or Zn, was found to raise the deposit steeply, to several layers. All four functionals put every checked deposition from a halide, a carbonyl or RuO4 too far uphill, by about half of its enthalpy's mean size, so a lack of growth, or etching, may be false even where they agree. This model missed our pass mark against published processes (70% of each outcome right, and temperatures within 50 K, better than guessing their median and 75% in order). So did an earlier version, whose cases guided its changes. It ran at its own doses, on flat faces, and is fitted to no case, but wasn't built blind to any. Growth counted, self-limited or not, at any temperature that the paper tried, unless one foreign solid stayed favoured. The figures are rev-vdW-DF2's. Its new cases are too few for a pass. Of 6 processes that grew the metal, it grew it in 3, but all of those are just old cases with one more dose. In 6 that grew an oxide or a nitride, it grew no metal, but nothing else either. For 7 precursors, its temperatures of decomposition were a mean 219 K from the published ones (42% of the absolute temperature; +162 K with its sign), or 120 K (23%; +40 K) if their carbon can become graphite, against 85 K for guessing their median. Many of the published ones are only upper bounds, and one is disputed. On the old cases, which are no test of the changes, it grew the metal in 19 of the 24 that did (RPBE in 4, and rev-vdW-DF2 in 2 if every adsorbate crowds every other), and wrongly in 3 of the 11 that didn't. It was off by 78 K (16%; +58 K) in 18 lowest reported temperatures of growth, against 47 K for guessing, and by 267 K (50%; +255 K) in 8 of decomposition, or 126 K (24%; +37 K) with graphite, against 86 K. Temperatures outside 50 to 650 °C count as those ends, and without graphite 9 of the 15 precursors didn't decompose below 650 °C. Most of the processes that grew the metal burn the ligands of Ru, Rh or Ir, and none confirms the model's growth from a chloride, or of a silicide or an aluminide. The model also missed our pass mark on published processes for Co, Cu, Ni, Pt, W and four nitrides, with no silicide or aluminide among them. They were listed beforehand, but the model was then changed after runs on closely related cycles, and a few weren't calculated. In rev-vdW-DF2 it grew the metal in 13 of 15 that did (7 if every adsorbate crowds every other, and 4 in RPBE), though two of those were only a Cu precursor's own decomposition. The count stayed at 13 until more of nitrogen's steps were added, which made it 14, but that came after these results had been seen, so the gain is no test. It grew the metal in just 2 of 12 more that had been set aside as poorer tests. It grew a conducting nitride in 2 of 10 that did, and only from 450 °C. Of 28 that gave an oxide, another nitride or nothing, it wrongly grew the conductor in 11 (4 with that crowding), and nothing in 14. With O₂ or O₃ as the only co-reactant, all 12 processes of Co, Cu, Ni and W really gave oxides, but it gave the metal in 7. It was off by a mean 122 K (23% of the absolute temperature; +89 K with its sign) in 11 lowest reported temperatures of growth, most of all on the nitrides, against 79 K for guessing their median. In 11 temperatures of decomposition, many only bounds and none on Cu or Ni, it was off by 264 K (51%; +264 K), or 135 K (26%; +84 K) with graphite, against 66 K. Those figures count as 650 °C the 2 that didn't grow below that, and the 7 that didn't decompose (1 with graphite)."], "members": [{"member": "Ru(Me-amd)2(CO)2", "note": "With shared crowding, 348 K. In the model all sites are alike, and each fragment and top has the best place that was found, so on this face every site can act as the step's edge, and the terraces have no paths of their own. As the precursor lands, a ligand already lets go of much of its hold on the metal, so its binding includes that, and its first barriers aren't those of the whole molecule. Whether a search finds such a form is partly chance, and can make similar precursors' binding differ by over 2 eV. The precursor's carbon has no sink in the model's main runs, so any that stays shuts the face, and limits the growth by assumption. A lack of deposition by the precursor alone, or a window's upper end, is therefore no sign that it's stable. In the other limit, if its carbon can also become graphite with no barrier, which may be too easy, the precursor alone first goes on depositing at 125 °C in rev-vdW-DF2. Only bare C atoms and chains become graphite, so any other fragments can jam the face, and delay that by over 100 K.", "rev-vdW-DF2": 398.0, "r²SCAN+rVV10": 423.0, "optB88-vdW": 448.0, "RPBE": 398.0}, {"member": "Ru(acac)2(CO)2", "note": "No temperature can be given in RPBE. With shared crowding, 548 K. In the model all sites are alike, and each fragment and top has the best place that was found, so on this face every site can act as the step's edge, and the terraces have no paths of their own. The precursor's carbon has no sink in the model's main runs, so any that stays shuts the face, and limits the growth by assumption. A lack of deposition by the precursor alone, or a window's upper end, is therefore no sign that it's stable. In the other limit, if its carbon can also become graphite with no barrier, which may be too easy, the precursor alone first goes on depositing at 250 °C in rev-vdW-DF2. Only bare C atoms and chains become graphite, so any other fragments can jam the face, and delay that by over 100 K.", "rev-vdW-DF2": 523.0, "r²SCAN+rVV10": 548.0, "optB88-vdW": 523.0}, {"member": "Ru(acac)3", "note": "No temperature can be given in RPBE. With shared crowding, 548 K. In the model all sites are alike, and each fragment and top has the best place that was found, so on this face every site can act as the step's edge, and the terraces have no paths of their own. As the precursor lands, a ligand already lets go of much of its hold on the metal, so its binding includes that, and its first barriers aren't those of the whole molecule. Whether a search finds such a form is partly chance, and can make similar precursors' binding differ by over 2 eV. The precursor's carbon has no sink in the model's main runs, so any that stays shuts the face, and limits the growth by assumption. A lack of deposition by the precursor alone, or a window's upper end, is therefore no sign that it's stable. In the other limit, if its carbon can also become graphite with no barrier, which may be too easy, the precursor alone first goes on depositing at 250 °C in rev-vdW-DF2. Only bare C atoms and chains become graphite, so any other fragments can jam the face, and delay that by over 100 K.", "rev-vdW-DF2": 523.0, "r²SCAN+rVV10": 548.0, "optB88-vdW": 523.0}], "agreement": {"margin": 25.0, "all methods but RPBE": {"on_each_member's_sign": {"agree": 3, "disagree": 0}, "on_each_pair's_order": {"agree": 2, "disagree": 0, "too_close_to_tell": 1}}, "all methods": {"on_each_member's_sign": {"agree": 3, "disagree": 0}, "on_each_pair's_order": {"agree": 2, "disagree": 0, "too_close_to_tell": 1}}, "r²SCAN+rVV10 against rev-vdW-DF2": {"on_each_member's_sign": {"agree": 3, "disagree": 0}, "on_each_pair's_order": {"agree": 2, "disagree": 0, "too_close_to_tell": 1}, "mean_difference": 25.0, "mean_absolute_difference_as_percent_of_the_mean_size": 5.2, "mean_absolute_difference_in_changes_between_members_as_percent_of_their_mean_size": 0.0}, "optB88-vdW against rev-vdW-DF2": {"on_each_member's_sign": {"agree": 3, "disagree": 0}, "on_each_pair's_order": {"agree": 2, "disagree": 0, "too_close_to_tell": 1}, "mean_difference": 16.7, "mean_absolute_difference_as_percent_of_the_mean_size": 3.5, "mean_absolute_difference_in_changes_between_members_as_percent_of_their_mean_size": 40.0}}}, {"quantity": "the width of the film's window of self-limited growth up to 400 °C, in K (25 for each temperature in it)", "methods_and_checks": ["Our own mean-field simulations of thermal ALD on one face of the film, every 25 °C from 50 to 650 °C, with rate constants from plane-wave DFT: rev-vdW-DF2's structures and vibrations, and each functional's single points. Doses are 10 Pa of the precursor for 2 s and 100 Pa of each co-reactant for 10 s. optB88-vdW is close kin to rev-vdW-DF2, and RPBE has no dispersion, which can give a molecule a false barrier to landing. The model has only the film's own surface and buries free carbon only where a quantity says so, so it can miss the decomposition that ends a real window. It assumes that by-products never return, so that an uphill cycle can run, that a dose of Si or B limits itself, and that just one layer of a compound film can react in a cycle, and mixes freely. It also assumes that H and a co-reactant's own species don't crowd the precursor's, though in DFT's layers they do. Many windows rest on that, so a note gives rev-vdW-DF2's value with shared crowding where it differs. Each cycle has its own list of steps, whose choice can change a carbon-bearing precursor's growth hundreds of times, and decide whether there is any. A full layer can jam, since a step's products need their whole size in it, which can give a false lack of growth. Growth can be very sensitive to those sizes: making one residue 7% smaller cut one cycle's a hundredfold, and giving fragments that differ only in H their own sizes, in place of one, moved some onsets by over 200 K, in several functionals alike. Growth counts as the film's where it's near its composition, the precursor doesn't go on depositing with its residues, and no one foreign solid stays favoured, with over one atom a nm² of its foreign elements on the face, through all the doses (in unlimited growth, the precursor's) of the last cycle, or of most of the last ones where they swing. One usually is after some dose, so a real film may be impure. Growth doesn't count as self-limited where a longer dose of the precursor, or of a co-reactant with Al or Zn, was found to raise the deposit steeply, to several layers. All four functionals put every checked deposition from a halide, a carbonyl or RuO4 too far uphill, by about half of its enthalpy's mean size, so a lack of growth, or etching, may be false even where they agree. This model missed our pass mark against published processes (70% of each outcome right, and temperatures within 50 K, better than guessing their median and 75% in order). So did an earlier version, whose cases guided its changes. It ran at its own doses, on flat faces, and is fitted to no case, but wasn't built blind to any. Growth counted, self-limited or not, at any temperature that the paper tried, unless one foreign solid stayed favoured. The figures are rev-vdW-DF2's. Its new cases are too few for a pass. Of 6 processes that grew the metal, it grew it in 3, but all of those are just old cases with one more dose. In 6 that grew an oxide or a nitride, it grew no metal, but nothing else either. For 7 precursors, its temperatures of decomposition were a mean 219 K from the published ones (42% of the absolute temperature; +162 K with its sign), or 120 K (23%; +40 K) if their carbon can become graphite, against 85 K for guessing their median. Many of the published ones are only upper bounds, and one is disputed. On the old cases, which are no test of the changes, it grew the metal in 19 of the 24 that did (RPBE in 4, and rev-vdW-DF2 in 2 if every adsorbate crowds every other), and wrongly in 3 of the 11 that didn't. It was off by 78 K (16%; +58 K) in 18 lowest reported temperatures of growth, against 47 K for guessing, and by 267 K (50%; +255 K) in 8 of decomposition, or 126 K (24%; +37 K) with graphite, against 86 K. Temperatures outside 50 to 650 °C count as those ends, and without graphite 9 of the 15 precursors didn't decompose below 650 °C. Most of the processes that grew the metal burn the ligands of Ru, Rh or Ir, and none confirms the model's growth from a chloride, or of a silicide or an aluminide. The model also missed our pass mark on published processes for Co, Cu, Ni, Pt, W and four nitrides, with no silicide or aluminide among them. They were listed beforehand, but the model was then changed after runs on closely related cycles, and a few weren't calculated. In rev-vdW-DF2 it grew the metal in 13 of 15 that did (7 if every adsorbate crowds every other, and 4 in RPBE), though two of those were only a Cu precursor's own decomposition. The count stayed at 13 until more of nitrogen's steps were added, which made it 14, but that came after these results had been seen, so the gain is no test. It grew the metal in just 2 of 12 more that had been set aside as poorer tests. It grew a conducting nitride in 2 of 10 that did, and only from 450 °C. Of 28 that gave an oxide, another nitride or nothing, it wrongly grew the conductor in 11 (4 with that crowding), and nothing in 14. With O₂ or O₃ as the only co-reactant, all 12 processes of Co, Cu, Ni and W really gave oxides, but it gave the metal in 7. It was off by a mean 122 K (23% of the absolute temperature; +89 K with its sign) in 11 lowest reported temperatures of growth, most of all on the nitrides, against 79 K for guessing their median. In 11 temperatures of decomposition, many only bounds and none on Cu or Ni, it was off by 264 K (51%; +264 K), or 135 K (26%; +84 K) with graphite, against 66 K. Those figures count as 650 °C the 2 that didn't grow below that, and the 7 that didn't decompose (1 with graphite)."], "members": [{"member": "Ru(Me-amd)2(CO)2", "note": "In the model all sites are alike, and each fragment and top has the best place that was found, so on this face every site can act as the step's edge, and the terraces have no paths of their own. As the precursor lands, a ligand already lets go of much of its hold on the metal, so its binding includes that, and its first barriers aren't those of the whole molecule. Whether a search finds such a form is partly chance, and can make similar precursors' binding differ by over 2 eV. The precursor's carbon has no sink in the model's main runs, so any that stays shuts the face, and limits the growth by assumption. A lack of deposition by the precursor alone, or a window's upper end, is therefore no sign that it's stable. In the other limit, if its carbon can also become graphite with no barrier, which may be too easy, the precursor alone first goes on depositing at 125 °C in rev-vdW-DF2. Only bare C atoms and chains become graphite, so any other fragments can jam the face, and delay that by over 100 K. Growth counts as self-limited at 100 to 125 °C in optB88-vdW; 300 to 325 °C in RPBE, though it's unlimited at a lower temperature. Only thresholds tell the two apart, so it may still rise in step with the dose. At 100 to 125 °C in optB88-vdW the cycles don't settle, but swing, and their mean is given. Such swings need the model's uniform layer, and may not be real. Near or below the simulated amounts of B*, DFT's layers rebuild the face or react, so their saturation is unsure, and a real face may go on reacting.", "rev-vdW-DF2": 0.0, "r²SCAN+rVV10": 0.0, "optB88-vdW": 0.0, "RPBE": 0.0}, {"member": "Ru(acac)2(CO)2", "note": "In the model all sites are alike, and each fragment and top has the best place that was found, so on this face every site can act as the step's edge, and the terraces have no paths of their own. The precursor's carbon has no sink in the model's main runs, so any that stays shuts the face, and limits the growth by assumption. A lack of deposition by the precursor alone, or a window's upper end, is therefore no sign that it's stable. In the other limit, if its carbon can also become graphite with no barrier, which may be too easy, the precursor alone first goes on depositing at 250 °C in rev-vdW-DF2. Only bare C atoms and chains become graphite, so any other fragments can jam the face, and delay that by over 100 K. Near or below the simulated amounts of B*, DFT's layers rebuild the face or react, so their saturation is unsure, and a real face may go on reacting.", "rev-vdW-DF2": 0.0, "r²SCAN+rVV10": 0.0, "optB88-vdW": 0.0, "RPBE": 0.0}, {"member": "Ru(acac)3", "note": "In the model all sites are alike, and each fragment and top has the best place that was found, so on this face every site can act as the step's edge, and the terraces have no paths of their own. As the precursor lands, a ligand already lets go of much of its hold on the metal, so its binding includes that, and its first barriers aren't those of the whole molecule. Whether a search finds such a form is partly chance, and can make similar precursors' binding differ by over 2 eV. The precursor's carbon has no sink in the model's main runs, so any that stays shuts the face, and limits the growth by assumption. A lack of deposition by the precursor alone, or a window's upper end, is therefore no sign that it's stable. In the other limit, if its carbon can also become graphite with no barrier, which may be too easy, the precursor alone first goes on depositing at 250 °C in rev-vdW-DF2. Only bare C atoms and chains become graphite, so any other fragments can jam the face, and delay that by over 100 K. Near or below the simulated amounts of B*, DFT's layers rebuild the face or react, so their saturation is unsure, and a real face may go on reacting.", "rev-vdW-DF2": 0.0, "r²SCAN+rVV10": 0.0, "optB88-vdW": 0.0, "RPBE": 0.0}], "agreement": {"margin": 25.0, "all methods but RPBE": {"on_each_member's_sign": {"agree": 0, "disagree": 0, "too_close_to_tell": 3}, "on_each_pair's_order": {"agree": 0, "disagree": 0, "too_close_to_tell": 3}}, "all methods": {"on_each_member's_sign": {"agree": 0, "disagree": 0, "too_close_to_tell": 3}, "on_each_pair's_order": {"agree": 0, "disagree": 0, "too_close_to_tell": 3}}, "r²SCAN+rVV10 against rev-vdW-DF2": {"on_each_member's_sign": {"agree": 0, "disagree": 0, "too_close_to_tell": 3}, "on_each_pair's_order": {"agree": 0, "disagree": 0, "too_close_to_tell": 3}, "mean_difference": 0.0, "mean_absolute_difference_as_percent_of_the_mean_size": null, "mean_absolute_difference_in_changes_between_members_as_percent_of_their_mean_size": null}, "optB88-vdW against rev-vdW-DF2": {"on_each_member's_sign": {"agree": 0, "disagree": 0, "too_close_to_tell": 3}, "on_each_pair's_order": {"agree": 0, "disagree": 0, "too_close_to_tell": 3}, "mean_difference": 0.0, "mean_absolute_difference_as_percent_of_the_mean_size": null, "mean_absolute_difference_in_changes_between_members_as_percent_of_their_mean_size": null}, "RPBE against rev-vdW-DF2": {"on_each_member's_sign": {"agree": 0, "disagree": 0, "too_close_to_tell": 3}, "on_each_pair's_order": {"agree": 0, "disagree": 0, "too_close_to_tell": 3}, "mean_difference": 0.0, "mean_absolute_difference_as_percent_of_the_mean_size": null, "mean_absolute_difference_in_changes_between_members_as_percent_of_their_mean_size": null}}}]}